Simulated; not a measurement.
{"reaction": "NbI5 + HCOOH → Nb(HCOO)I4 + HI", "what": "Protolysis in the gas: the HCOO of HCOOH takes the place of I on Nb, and that leaves with its H.", "abbreviations": {"HCOO": "formate"}, "about": "One reaction of two uncharged molecules in the gas. The first is a precursor for atomic layer or chemical vapour deposition, a fragment of one or the product of its earlier exchanges, and the other a co-reactant, etchant, by-product or radical that it may meet. Such reactions run where doses overlap, and are only analogues of those on a surface. The reaction was listed by rule, so the same pair may react faster in another way, and its molecules may never have been made. Each is taken as a monomer, though some, such as BH3 and many of Al's, dimerise. Formulas show which atoms are joined, and no multiple bonds.", "method": {"program": "PySCF 2.15.1, in Gaussian basis sets with density fitting. Elements beyond Kr have scalar-relativistic core potentials, and lighter ones no relativity.", "search": "The learned potential OrbMol-v2 searched each molecule's shapes, conformers and spins. It sought the path from random guesses with the bonds half made, and by drawing the free molecules together, and followed each saddle down on both sides. Isomers of one complex are taken to interconvert freely.", "structures": "The lowest few forms of each molecule and the lowest path's saddles were relaxed in ωB97X-D3(BJ), in def2-TZVP with def2-SVP on C and H. So were that path's intermediates, and the reactants' complex and the deepest one where the potential binds them by over 34 kJ/mol, in one whole spin. That functional also gave the harmonic vibrations (by finite differences), the dipoles, the Mayer bond orders and the Hirshfeld charges, whose free atoms are spherical, spin-restricted Hartree–Fock ones.", "energies": "Single points on those structures in def2-TZVPD, with no counterpoise correction. ωB97M-V is the main method, and each molecule has the spin that is lowest in it. Open shells are unrestricted, and so is a singlet saddle, pair's complex or molecule with a partly filled d shell, where ωB97X-D3(BJ) finds that lower. Those states were tested for stability only in that functional, from which the others start. The d⁰ molecules of Cr, Ru and Os were tested too, unless a doubt says otherwise, but are taken as open shells only where all four functionals prefer that by 8 kJ/mol or more, since exact exchange favours it. Other singlet molecules are restricted and untested. r²SCAN has no exact exchange, and usually puts barriers too low. Spin–orbit coupling is left out, but for the levels of free O, OH and halogen atoms, which are from separate first-order PBE0 runs in our DFT code.", "CCSD(T)": "On restricted Hartree–Fock orbitals with a frozen core, in def2-TZVPP, plus MP2's change on going to def2-QZVPP. It isn't extrapolated to a complete basis. Transition metals' outer s and p shells, and the d shells of Ga to Br and In to I, are correlated in these valence bases with no counterpoise correction, which overbinds their saddles and complexes (by up to 26 kJ/mol, or 39%, in a few tests in MP2).", "thermal_terms": "Ideal gases at 1 bar, of rigid rotors with unscaled harmonic vibrations, each in one conformer. The entropy of modes under about 100 cm⁻¹ is damped by Grimme's formula. All the methods share these terms.", "rates": "Transition-state theory from the free reactants over each saddle, with Eckart's tunnelling. That is in series with their meeting, as hard spheres 5 Å across, and with the products' parting, by detailed balance with such a meeting (or for a single product, with its falling apart at kT/h). They're forward rates, in the limit of high pressure, with any complex in a steady state. An error of 10 kJ/mol changes one eightfold at 300 °C. The shared entropies' error can be tenfold too, and isn't in the spread."}, "known_errors": ["Against measurements on small molecules, ωB97M-V missed three of our five marks. Its reaction enthalpies are off by 7 kJ/mol on average (8%) in 27 cases with no transition metal, which passed, and by 20 (24%) in 14 with one, which missed. Its 16 rates of abstraction are off threefold on average, which passed. Its 12 other rates are off twentyfold, and their changes between like cases by 106%, which missed. The worst are its only two of transition metals: Ti(NMe2)4 with NH3 is ten million times too slow, for no known reason, and Fe(CO)4 with H2, which changes spin, 20,000 times too fast. Its 20 activation energies are off by 7 kJ/mol (42%), which missed. In that order CCSD(T), which lacks that Ti case, is off by 6%, 16%, elevenfold, eightfold and 21%. Four more cases have no calculated rate. Nearly all the rates are of silanes and germanes, and none is of Mo, W, Ru, Rh or Ir, nor of an exchange between centres, a silylation, an addition to an oxo or a transfer of O.", "In 47 random cases with a rate, most of them small, a separate search from other random starts gave one over ten times higher in 1 (2%), by 300,000 times, and over ten times lower in 2.", "DFT refines only the potential's lowest saddle for a stage, unless that fails. "], "molecules": {"NbI5": {"spin": "singlet", "reacting_bonds": ["Nb–I 2.60 Å, order 1.27"], "charges_e": ["Nb +0.46"], "dipole_D": 0.14, "symmetry_number": 6}, "HCOOH": {"spin": "singlet", "reacting_bonds": ["H–O 0.97 Å, order 0.95"], "dipole_D": 1.52, "symmetry_number": 1}, "Nb(HCOO)I4": {"spin": "singlet", "reacting_bonds": ["Nb–O 2.15 Å, order 0.61; summed over that group's 2 donor atoms, 1.11"], "charges_e": ["Nb +0.58"], "dipole_D": 0.43, "symmetry_number": 1}, "HI": {"spin": "singlet", "reacting_bonds": ["H–I 1.61 Å, order 0.99"], "dipole_D": 0.51, "symmetry_number": 1}}, "reaction_enthalpy_at_298_K_kJ_mol": {"ωB97M-V": -17.4, "PW6B95-D3(BJ)": -1.7, "PBE0-D3(BJ)": 4.0, "r²SCAN-D4": -17.0, "CCSD(T)": -9.7, "range": "21.4 kJ/mol, 215% of their mean size", "signs": "differ"}, "of_which_zero_point_kJ_mol": -12.5, "reaction_entropy_at_298_K_J_mol_K": -20.2, "ωB97M-V_reaction_free_energy_at_1_bar_kJ_mol": {"100 °C": -10.1, "200 °C": -8.6, "300 °C": -7.3, "400 °C": -6.3}, "paths": [{"whole_spin": "singlet", "tries": 192, "path": "The lowest that one search found. A lower one may exist.", "another_search": "Those tries were in two searches, of which the other gave a path that DFT didn't confirm whole.", "stages": [{"saddle_between": "the reactants' complex and the products' complex, by descents in DFT", "imaginary_mode_cm-1": "104i", "enthalpy_over_the_free_reactants_at_298_K_kJ_mol": {"ωB97M-V": -13.8, "PW6B95-D3(BJ)": -5.6, "PBE0-D3(BJ)": 0.5, "r²SCAN-D4": -3.7, "range": "14.3 kJ/mol, of values near zero", "signs": "too near zero to tell"}, "of_which_zero_point_kJ_mol": -10.4, "entropy_at_298_K_J_mol_K": -163.5, "parting": ["Nb–I 3.05 Å, order 0.51", "H–O 2.40 Å, order 0.00"], "forming": ["Nb–O 1.91 Å, order 0.84; summed over that group's 2 donor atoms, 0.88", "H–I 1.61 Å, order 0.95"], "charge_on_the_first_reactants_atoms_e": 0.13, "structure_Å": "Nb 0.00 0.00 0.00; I 0.77 0.59 -2.89; I -1.13 2.40 -0.22; I 2.31 1.21 0.48; I 1.33 -2.21 -0.65; I -0.61 -0.57 2.44; O -1.56 -0.70 -0.87; C -2.58 -0.58 -1.72; H -3.41 -1.28 -1.46; O -2.61 0.18 -2.65; H -0.61 1.28 -3.38"}], "lowest_complexes_found": [{"what": "the reactants' complex", "enthalpy_over_the_free_reactants_at_298_K_kJ_mol": {"ωB97M-V": -65.1, "PW6B95-D3(BJ)": -62.5, "PBE0-D3(BJ)": -60.4, "r²SCAN-D4": -61.0, "range": "4.7 kJ/mol, 8% of their mean size", "signs": "agree"}, "entropy_at_298_K_J_mol_K": -161.3, "parting": ["Nb–I 2.75 Å, order 1.02", "H–O 0.99 Å, order 0.86"], "forming": ["Nb–O 2.29 Å, order 0.26", "H–I 2.44 Å, order 0.14"], "charge_on_the_first_reactants_atoms_e": -0.13}]}], "rates": {"caution": "Some of these results are doubtful; see the notes after them.", "°C": [100, 200, 300, 400], "log10_rate_constant_cm3_per_molecule_and_s": {"ωB97M-V": [-13.1, -13.4, -13.5, -13.5], "PW6B95-D3(BJ)": [-14.2, -14.3, -14.2, -14.2], "PBE0-D3(BJ)": [-15.1, -14.9, -14.8, -14.7], "r²SCAN-D4": [-14.5, -14.5, -14.4, -14.3], "range": [2.0, 1.5, 1.3, 1.2]}, "ωB97M-V_log10_chance_per_collision": [-3.6, -3.9, -4.1, -4.2], "ωB97M-V_limited_at_300_°C_by": "a saddle", "ωB97M-V_tunnelling_factor_at_the_highest_saddle": [1.0, 1.0, 1.0, 1.0], "notes_on_the_results": {"caution": ["The other search's path has no rate, and may lie lower, so the real rate may be far higher than the one given."]}}, "doubts": ["Some of these results are doubtful; see the notes after them."], "notes_on_the_results": {"doubts": ["Its highest saddle lies below the free reactants in electronic energy, where transition-state theory overstates the rate. No barrier was sought on the way into the complex before it.", "The other search's path has no rate, and may lie lower, so the real rate may be far higher than the one given."]}, "run_times": ["search over shapes, conformers and spins, with the learned potential OrbMol-v2, 4 runs (2 to 9 atoms): 7 to 32 s each on 4 vCPUs (AMD EPYC, Intel Xeon).", "ωB97X-D3(BJ) relaxations and vibrations, and single points in four functionals, in PySCF (6 atoms): 2,190 s on 8 vCPUs (AMD EPYC).", "ωB97X-D3(BJ) relaxations and vibrations, and single points in four functionals, in PySCF, 2 runs (2 to 5 atoms): 11 to 63 s each on 4 vCPUs (AMD EPYC).", "ωB97X-D3(BJ) relaxations and vibrations, and single points in four functionals, in PySCF (9 atoms): 2,982 s on 16 vCPUs (AMD EPYC).", "search for a reaction's path, with the learned potential OrbMol-v2, 2 runs (11 atoms): 160 to 633 s each on 16 vCPUs (AMD EPYC, Intel Xeon).", "ωB97X-D3(BJ) saddle search and vibrations, and single points in four functionals, in PySCF, 2 runs (11 atoms): 7,742 to 8,428 s each on 16 vCPUs (AMD EPYC, Intel Xeon).", "ωB97X-D3(BJ) relaxation of a complex, its vibrations, and single points in four functionals, in PySCF, 2 runs (11 atoms): 2,664 to 2,843 s each on 16 vCPUs (AMD EPYC).", "CCSD(T) in a triple-zeta basis, and MP2 in that and a quadruple-zeta one, in PySCF, 2 runs (6 to 9 atoms): 2,899 to 5,585 s each on 32 vCPUs (AMD EPYC).", "CCSD(T) in a triple-zeta basis, and MP2 in that and a quadruple-zeta one, in PySCF, 2 runs (2 to 5 atoms): 5 to 26 s each on 4 vCPUs (AMD EPYC)."]}